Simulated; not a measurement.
{"material": "Fm-3m K₂S(110) on P4₂/nmc HfO₂(100)", "family": "junctions of semiconductors and insulators", "design": {"substrate": "HfO2 P4_2/nmc", "film": "K2S", "fit": 1}, "method": "One abrupt interface between two stoichiometric slabs in vacuum, at 0 K, with the film strained to the substrate. Each crystal was relaxed beforehand in r²SCAN+rVV10 in VASP. The learned potential PET-MAD ranked its faces and endings, and with D3 chose the arrangement, and but for a ferromagnet set the film's thinning and inner displacements and each slab's far face, which DFT holds as they are. r²SCAN+rVV10 in our DFT code (PAW, 480 eV, dipole correction) relaxed up to 6 Å on each side of the interface, and the same atoms of each slab alone, for up to three pairs of endings. The values are those of the pair with the highest work of separation less what its two cuts cost in the potential. Band edges are those of the unstrained bulk crystals in HSE06, plus any spin–orbit shift from r²SCAN in VASP, lined up by the atoms' potentials in each slab's middle, and followed to the interface along any field there.", "check_against_measurements": {"summary": "The valence offsets were compared with published measurements on 103 pairs, whatever face was measured, and the conduction offsets on 40, many of them derived from measured gaps. They were 0.91 and 0.93 eV off (root mean square). Half of the valence offsets were within 0.38 eV, but 19 missed by over 1 eV, and the worst by 3.9 eV. Sorted afterwards, those with a face that is said to be made neutral by a partly filled plane, or with a warning of a field, did no better than predicting no change, and those with a gap of over 6 eV were about 1.2 eV off. The work and the dipole are unchecked. About a fifth of the library was added after this comparison: most of its magnets, ordered alloys and semimetals, every crystal of over 24 atoms, and those with Pr, Nd or a noble gas.", "properties": {"valence offset": {"bar": "missed, with a mean error in a change of 0.92 eV, against a bar of 0.35 and 1.76 for predicting no change", "least_change_taken_as_resolved": "0.95 eV"}, "conduction offset": {"bar": "missed, with a mean error in a change of 0.70 eV, against a bar of 0.35 and 1.42 for predicting no change", "least_change_taken_as_resolved": "0.95 eV"}}}, "known_limit": "Our DFT code often warns that a k-mesh, which is shifted off Γ, lacks the crystal's symmetry. For 107 bulk crystals with that warning, the HSE06 gaps were within 0.1 eV of VASP's. Its effect on the slabs is untested.", "warnings": ["Nothing tests whether the two crystals would react, or whether this interface could be grown. Other faces, endings or oxygen contents can give very different values."], "substrate": {"formula": "HfO2", "space_group": "P4_2/nmc", "lattice_lengths_A": [3.564, 3.564, 5.152], "face": "(100)", "cells_in_the_ending": 1, "outer_planes_before_relaxing": "HfO₂, HfO₂ at 1.8 Å", "hse06_gap_eV": 6.3, "spin_orbit_coupling_included": true, "bare_ionisation_energy_eV": 7.19, "bare_electron_affinity_eV": 0.88}, "film": {"formula": "K2S", "space_group": "Fm-3m", "lattice_lengths_A": [7.365, 7.365, 7.365], "face": "(110)", "cells_in_the_ending": 1, "outer_planes_before_relaxing": "K₂S, K₂S at 2.6 Å", "hse06_gap_eV": 3.36, "spin_orbit_coupling_included": false, "bare_ionisation_energy_eV": 4.52, "bare_electron_affinity_eV": 1.16}, "fit": "1 cell of K₂S(110) on 2 of HfO₂(100), with [1-10] along [001], in 36.7 Å² and 87 atoms; the film is strained by −1.1% and −3.2% in the plane and +1.8% along its normal", "values": {"valence_offset_eV": 1.53, "conduction_offset_eV": -1.42, "work_of_separation_J_per_m2": 1.33, "shortest_distance_across_A": 2.59, "interface_dipole_eV": -1.13, "alignment": "straddling (type I), with the lower conduction edge in K₂S and the higher valence edge in K₂S"}, "standard_errors": {}, "definitions": {"valence_offset_eV": "The film's valence edge less the substrate's.", "conduction_offset_eV": "The film's conduction edge less the substrate's.", "work_of_separation_J_per_m2": "The energy to part the interface into two relaxed slabs, with the film still strained.", "shortest_distance_across_A": "The shortest distance between an atom of the substrate and one of the film.", "interface_dipole_eV": "How far joining raises the film's levels against the substrate's, from where a common vacuum level puts them."}, "search": ["the learned potential PET-MAD, with D3's dispersion, relaxed 32 placings, and has a work of separation of 1.40 J/m² for this one", "HfO₂ ends, before relaxing and in one cell of its face, in HfO₂, HfO₂ at 1.8 Å", "K₂S ends, before relaxing and in one cell of its face, in K₂S, K₂S at 2.6 Å"], "other_endings": [], "bonding": "shortest distance across 2.59 Å (S–Hf, the film's atom first); contacts within 1.17 times their covalent radii and 0.7 Å of both atoms' shortest: S–Hf 2.7 per nm² at 2.59 Å, K–O 10.9 per nm² at 2.62–2.63 Å", "structure": {"cell_A": [[0.0, 5.152, 0.0], [-7.128, 0.0, 0.0], [0.0, 0.0, 50.4]], "symbols": "Hf O O Hf O O Hf O O Hf O O Hf O O Hf O O Hf O O Hf O O Hf O O Hf O O Hf O O Hf O O Hf O O Hf O O Hf O O Hf O O Hf O O Hf O O Hf O O Hf O O Hf O O Hf O O K K S K K S K K S K K S K K S K K S K K S", "substrate_atoms": 66, "positions_from_the_learned_potential_A": [[-3.56, 2.05, 7.42], [-1.78, 0.91, 7.08], [-1.78, 3.34, 7.14], [-1.78, 4.68, 8.68], [-3.56, 0.69, 8.93], [-3.57, 3.31, 8.98], [-3.56, 2.52, 10.91], [-1.78, 1.57, 10.9], [-1.78, 4.14, 10.74], [-1.78, 0.0, 12.58], [-3.56, 1.04, 12.58], [-3.56, 3.61, 12.58], [-3.56, 2.58, 14.36], [-1.78, 1.54, 14.36], [-1.78, 4.11, 14.36], [-1.78, 0.0, 16.15], [-3.56, 1.04, 16.15], [-3.56, 3.61, 16.15], [-3.56, 2.58, 17.93], [-1.78, 1.54, 17.93], [-1.78, 4.11, 17.93], [-1.78, 0.0, 19.71], [-3.56, 1.04, 19.71], [-3.56, 3.61, 19.71], [-3.56, 2.5, 21.38], [-1.77, 1.56, 21.43], [-1.73, 4.14, 21.54], [-1.77, 4.78, 23.54], [-3.56, 0.79, 23.26], [-3.57, 3.42, 23.22], [-3.56, 2.17, 24.77], [-1.86, 1.02, 25.19], [-1.88, 3.5, 25.13], [-0.0, 2.05, 7.42], [-5.35, 0.91, 7.08], [-5.35, 3.34, 7.14], [-5.35, 4.68, 8.68], [-7.13, 0.69, 8.93], [-0.0, 3.31, 8.98], [-7.13, 2.52, 10.91], [-5.35, 1.57, 10.9], [-5.35, 4.14, 10.74], [-5.35, 0.0, 12.58], [0.0, 1.04, 12.58], [0.0, 3.61, 12.58], [0.0, 2.58, 14.36], [-5.35, 1.54, 14.36], [-5.35, 4.11, 14.36], [-5.35, 0.0, 16.15], [0.0, 1.04, 16.15], [0.0, 3.61, 16.15], [0.0, 2.58, 17.93], [-5.35, 1.54, 17.93], [-5.35, 4.11, 17.93], [-5.35, 0.0, 19.71], [0.0, 1.04, 19.71], [0.0, 3.61, 19.71], [-0.0, 2.56, 21.42], [-5.36, 1.56, 21.43], [-5.4, 4.14, 21.54], [-5.36, 4.78, 23.54], [-0.0, 0.76, 23.47], [-7.13, 3.38, 23.38], [-7.13, 2.15, 25.05], [-5.27, 1.01, 25.19], [-5.25, 3.49, 25.14], [-5.44, 4.78, 43.31], [-1.69, 4.79, 43.32], [-0.0, 2.21, 43.16], [-1.77, 2.21, 40.63], [-5.35, 2.21, 40.64], [-3.56, 4.78, 40.74], [-5.32, 4.78, 38.03], [-1.79, 4.78, 38.03], [-7.12, 2.2, 38.04], [-1.76, 2.2, 35.38], [-5.36, 2.2, 35.38], [-3.56, 4.78, 35.38], [-5.32, 4.78, 32.73], [-1.79, 4.78, 32.73], [-7.12, 2.2, 32.73], [-1.8, 2.2, 30.13], [-5.32, 2.2, 30.13], [-3.56, 4.78, 30.09], [-5.34, 4.78, 27.41], [-1.78, 4.78, 27.4], [-7.13, 2.21, 27.64]], "relaxed_positions_A": [[-3.56, 2.05, 7.42], [-1.78, 0.91, 7.08], [-1.78, 3.34, 7.14], [-1.78, 4.68, 8.68], [-3.56, 0.69, 8.93], [-3.57, 3.31, 8.98], [-3.56, 2.52, 10.91], [-1.78, 1.57, 10.9], [-1.78, 4.14, 10.74], [-1.78, 0.0, 12.58], [-3.56, 1.04, 12.58], [-3.56, 3.61, 12.58], [-3.56, 2.58, 14.36], [-1.78, 1.54, 14.36], [-1.78, 4.11, 14.36], [-1.78, 0.0, 16.15], [-3.56, 1.04, 16.15], [-3.56, 3.61, 16.15], [-3.56, 2.58, 17.93], [-1.78, 1.54, 17.93], [-1.78, 4.11, 17.93], [-1.78, 0.0, 19.71], [-3.56, 1.04, 19.71], [-3.56, 3.61, 19.71], [-3.56, 2.5, 21.39], [-1.77, 1.57, 21.42], [-1.73, 4.14, 21.53], [-1.77, 4.78, 23.54], [-3.56, 0.8, 23.24], [-3.56, 3.43, 23.23], [-3.56, 2.16, 24.77], [-1.86, 1.01, 25.17], [-1.86, 3.49, 25.13], [-0.0, 2.05, 7.42], [-5.35, 0.91, 7.08], [-5.35, 3.34, 7.14], [-5.35, 4.68, 8.68], [-7.13, 0.69, 8.93], [-0.0, 3.31, 8.98], [-7.13, 2.52, 10.91], [-5.35, 1.57, 10.9], [-5.35, 4.14, 10.74], [-5.35, 0.0, 12.58], [0.0, 1.04, 12.58], [0.0, 3.61, 12.58], [0.0, 2.58, 14.36], [-5.35, 1.54, 14.36], [-5.35, 4.11, 14.36], [-5.35, 0.0, 16.15], [0.0, 1.04, 16.15], [0.0, 3.61, 16.15], [0.0, 2.58, 17.93], [-5.35, 1.54, 17.93], [-5.35, 4.11, 17.93], [-5.35, 0.0, 19.71], [0.0, 1.04, 19.71], [0.0, 3.61, 19.71], [-0.0, 2.56, 21.43], [-5.36, 1.57, 21.42], [-5.39, 4.14, 21.53], [-5.36, 4.78, 23.54], [0.0, 0.78, 23.44], [-7.13, 3.39, 23.38], [-7.13, 2.15, 25.04], [-5.27, 1.01, 25.17], [-5.26, 3.49, 25.13], [-5.44, 4.78, 43.36], [-1.7, 4.78, 43.37], [-0.0, 2.2, 43.22], [-1.77, 2.2, 40.68], [-5.35, 2.2, 40.69], [-3.56, 4.78, 40.79], [-5.33, 4.78, 38.08], [-1.8, 4.78, 38.08], [-7.12, 2.2, 38.09], [-1.76, 2.2, 35.43], [-5.36, 2.2, 35.43], [-3.56, 4.77, 35.43], [-5.33, 4.78, 32.78], [-1.8, 4.78, 32.78], [-7.12, 2.2, 32.78], [-1.78, 2.2, 30.16], [-5.34, 2.2, 30.16], [-3.56, 4.77, 30.12], [-5.34, 4.77, 27.41], [-1.78, 4.77, 27.41], [-7.13, 2.2, 27.63]], "largest_force_eV_per_A": 0.036}, "run_times": ["structure search with the learned potential PET-MAD and D3 (87 atoms): 205 s on 16 vCPUs (AMD EPYC).", "r²SCAN+rVV10 potentials and edges of a bulk crystal in our DFT code, 2 runs (3 to 6 atoms): 4 to 11 s each on 16 vCPUs (AMD EPYC).", "HSE06 band edges of a bulk crystal in our DFT code, 2 runs (3 to 6 atoms): 7 to 8 s each on 16 vCPUs (AMD EPYC).", "r²SCAN+rVV10 relaxation of a slab in our DFT code, 3 runs (21 to 87 atoms): 14 to 237 s each on 16 vCPUs (AMD EPYC, Intel Xeon).", "r²SCAN+rVV10 single point of a slab in our DFT code, 3 runs (21 to 87 atoms): 12 to 95 s each on 16 vCPUs (AMD EPYC, Intel Xeon)."]}